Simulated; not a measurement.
{"reaction": "MoOCl4 + HOSiH2OSiH2OH → Mo(OSiH2OSiH2OH)(OH)Cl4", "site": "HOSiH2OSiH2OH stands for a pair of neighbouring silanols. The surface is silica.", "what": "Addition across Mo=O. It was sought as a relay, in which the first OH binds to the molecule's centre and gives its H to the second OH, which gives its own to the ligand.", "about": "In area-selective deposition, unwanted growth often starts at a few sites or flaws of the surface that should stay bare. This is one first reaction at such a site, of a precursor, a fragment of one, an inhibitor, a co-reactant or a by-product. The second reactant is a small molecule that stands for one site of a surface, and its other groups only cap the bonds that would go on into the solid. It's free in the gas, so it lacks the solid's stiffness, crowding and neighbouring sites, and a cap that bends round and binds can set a value or a trend. Each molecule is taken as a monomer, though some dimerise, as many of Al's do. The entropies and rates are those of two free molecules, so they don't give a chance of sticking to a surface. The reaction was listed by rule, so the same pair may react faster in another way, and its molecules may never have been made. A complex may be held by a cap, and needn't be the lowest. Formulas show which atoms were joined at the start, and no multiple bonds.", "method": {"program": "PySCF 2.15.1, in Gaussian basis sets with density fitting. Elements beyond Kr have scalar-relativistic core potentials, and lighter ones no relativity.", "search": "The learned potential OrbMol-v2 searched each molecule's shapes, conformers and spins. It sought the path from random guesses with the bonds half made, and by drawing the free molecules together, and followed each saddle down on both sides. Isomers of one complex are taken to interconvert freely.", "structures": "The lowest few forms of each molecule and the lowest path's saddles were relaxed in ωB97X-D3(BJ), in def2-TZVP with def2-SVP on C and H. So were that path's intermediates, and the reactants' complex and the deepest one where the potential binds them by over 34 kJ/mol, in one whole spin. That functional also gave the harmonic vibrations (by finite differences), the dipoles, the Mayer bond orders and the Hirshfeld charges, whose free atoms are spherical, spin-restricted Hartree–Fock ones.", "energies": "Single points on those structures in def2-TZVPD, with no counterpoise correction. ωB97M-V is the main method, and each molecule has the spin that is lowest in it. Open shells are unrestricted, and so is a singlet saddle, pair's complex or molecule with a partly filled d shell, where ωB97X-D3(BJ) finds that lower. Those states were tested for stability only in that functional, from which the others start. The d⁰ molecules of Cr, Ru and Os were tested too, unless a doubt says otherwise, but are taken as open shells only where all four functionals prefer that by 8 kJ/mol or more, since exact exchange favours it. Other singlet molecules are restricted and untested. r²SCAN has no exact exchange, and usually puts barriers too low. Spin–orbit coupling is left out, but for the levels of free O, OH and halogen atoms, which are from separate first-order PBE0 runs in our DFT code.", "thermal_terms": "Ideal gases at 1 bar, of rigid rotors with unscaled harmonic vibrations, each in one conformer. The entropy of modes under about 100 cm⁻¹ is damped by Grimme's formula. All the methods share these terms."}, "known_errors": ["Against measurements on small molecules, ωB97M-V missed three of our five marks. Its reaction enthalpies are off by 7 kJ/mol on average (8%) in 27 cases with no transition metal, which passed, and by 20 (24%) in 14 with one, which missed. Its 16 rates of abstraction are off threefold on average, which passed. Its 12 other rates are off twentyfold, and their changes between like cases by 106%, which missed. The worst are its only two of transition metals: Ti(NMe2)4 with NH3 is ten million times too slow, for no known reason, and Fe(CO)4 with H2, which changes spin, 20,000 times too fast. Its 20 activation energies are off by 7 kJ/mol (42%), which missed. In that order CCSD(T), which lacks that Ti case, is off by 6%, 16%, elevenfold, eightfold and 21%. Four more cases have no calculated rate. Nearly all the rates are of silanes and germanes, and none is of Mo, W, Ru, Rh or Ir, nor of an exchange between centres, a silylation, an addition to an oxo or a transfer of O.", "In 47 random cases with a rate, most of them small, a separate search from other random starts gave one over ten times higher in 1 (2%), by 300,000 times, and over ten times lower in 2.", "DFT refines only the potential's lowest saddle for a stage, unless that fails. ", "No site's model was checked against a measurement on a surface. So a small difference between two sites may be chance."], "molecules": {"MoOCl4": {"spin": "singlet", "charges_e": ["Mo +0.82"], "dipole_D": 0.01, "symmetry_number": 4}, "HOSiH2OSiH2OH": {"spin": "singlet", "reacting_bonds": ["H–O 0.97 Å, order 0.93", "H–O 0.96 Å, order 0.94"], "dipole_D": 2.44, "symmetry_number": 1}, "Mo(OSiH2OSiH2OH)(OH)Cl4": {"spin": "singlet", "reacting_bonds": ["Mo–O 1.82 Å, order 1.06", "H–O 1.02 Å, order 0.82", "H–O 0.98 Å, order 0.89"], "charges_e": ["Mo +0.85"], "dipole_D": 4.31, "symmetry_number": 1}}, "the_parted_bond_in_the_product": "H–O 3.98 Å, order 0.00", "reaction_enthalpy_at_298_K_kJ_mol": {"ωB97M-V": 17.7, "PW6B95-D3(BJ)": 6.2, "PBE0-D3(BJ)": 3.1, "r²SCAN-D4": -9.0, "range": "26.7 kJ/mol, 297% of their mean size", "signs": "differ"}, "of_which_zero_point_kJ_mol": 5.4, "reaction_entropy_at_298_K_J_mol_K": -204.7, "ωB97M-V_reaction_free_energy_at_1_bar_kJ_mol": {"100 °C": 94.3, "200 °C": 115.1, "300 °C": 135.7, "400 °C": 156.2}, "paths": [{"whole_spin": "singlet", "tries": 240, "path": "None was found, which doesn't show that the reaction is slow."}], "doubts": ["Only paths on which the neighbouring OH passes the proton on were sought here, and the direct one may be lower."], "run_times": ["search over shapes, conformers and spins, with the learned potential OrbMol-v2, 3 runs (6 to 17 atoms): 31 to 121 s each on 4 vCPUs (AMD EPYC, Intel Xeon).", "ωB97X-D3(BJ) relaxations and vibrations, and single points in four functionals, in PySCF, 2 runs (6 to 11 atoms): 267 to 326 s each on 8 vCPUs (AMD EPYC).", "ωB97X-D3(BJ) relaxations and vibrations, and single points in four functionals, in PySCF (17 atoms): 4,531 s on 16 vCPUs (AMD EPYC).", "search for a reaction's path, with the learned potential OrbMol-v2, 2 runs (17 atoms): 640 to 1,146 s each on 16 vCPUs (AMD EPYC)."]}